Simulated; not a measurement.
{"material": "P6₃/mmc La(0001) on R-3m KTbS₂(10-14)", "family": "metals on semiconductors and insulators", "design": {"substrate": "KTbS2", "film": "La", "fit": 1}, "method": "One abrupt interface between two stoichiometric slabs in vacuum, at 0 K, with the film strained to the substrate. Indices are on the axes of each space group's standard setting. Each crystal was relaxed beforehand in r²SCAN+rVV10 in VASP. The learned potential PET-MAD ranked its faces and endings, and with D3 chose the arrangement, and but for magnetic metals and some other magnets set the film's thinning and inner displacements and each slab's far face, which DFT holds as they are. r²SCAN+rVV10 in our DFT code (PAW, 480 eV, dipole correction) relaxed up to 6 Å on each side of the interface, and the same atoms of each slab alone, for up to three pairs of endings. The values are those of the pair with the highest work of separation less the cost of its two cuts, which is the potential's less what the bare slabs gain in DFT. Band edges are those of the unstrained bulk crystals in HSE06, plus any spin–orbit shift from r²SCAN in VASP, lined up by the atoms' potentials in each slab's middle, and followed to the interface along any field there.", "check_against_measurements": {"summary": "The barriers were compared with published measurements on 249 pairs, whatever face was measured and with a pair's two barriers related by its measured gap, and were 0.45 eV off for electrons and 0.53 for holes (root mean square), with the largest misses on wide gaps. Their differences between two substrates under one metal beat predicting none, though for electrons only narrowly without the gaps of over 5 eV, but those between two metals on one substrate didn't: they were 0.44 eV off against 0.38, though 70% of those measured at 0.2 eV or more had the right sign. The works were compared with those of 62 pairs, mostly from liquid drops on ceramics or glass and then raised by 28% (the median by which the solid metals' calculated surface energies exceed their liquids' measured surface tensions), and were 0.76 J/m² too high on average, most of all on nitrides, SiC and diamond, and their differences were worse than predicting none (1.04 against 0.54 J/m²). The dipole is unchecked. Where two metals' barriers were calculated to differ by 0.65 eV or more, the measured difference was typically a third of that, so a ranking of metals is the calculation's, and may not hold in real contacts. The 25 electron barriers that were calculated at 0.6 eV or less, with 1.5 eV or more for holes, were 0.5 eV too low on average. About a fifth of the library was added after this comparison: most of its magnets, ordered alloys and semimetals, every crystal of over 24 atoms, and those with Pr, Nd or a noble gas. Eleven electron barriers with those metals, seven of them Cr's, were then 0.77 eV off, or 0.43 without Cr on BN, which was 2.2 eV too low. Three more were stopped unfinished.", "properties": {"electron barrier": {"bar": "missed, with an error in a change of substrate of 0.63 eV, against a bar of 0.40 and 1.31 for predicting no change", "least_change_taken_as_resolved": "0.65 eV"}, "hole barrier": {"bar": "missed, with an error in a change of substrate of 0.80 eV, against a bar of 0.40 and 1.71 for predicting no change", "least_change_taken_as_resolved": "0.8 eV"}}, "failed": {"a barrier's change between two metals on one substrate": "an error of 0.44 eV, against a bar of 0.40 and 0.38 for predicting no change", "work of separation": "an error in a change of 1.04 J/m², against a bar of 0.45 and 0.54 for predicting no change"}}, "known_limit": "Against measurements of liquid metals on crystals with a gap, this method's works of separation did worse than predicting no change. They are those of ideal, clean faces, and can be many times the measured ones, above all on diamond, SiC and nitrides. Where our DFT code holds a lanthanide's 4f shell in the core, it uses pslibrary's PAW files with an added f projector. That projector was set by agreement with VASP, so a repeat in VASP isn't wholly independent.", "warnings": ["The 4f electrons of Tb are held in the core, as for a trivalent atom, by pslibrary's PAW files with an added f projector that was set by agreement with VASP.", "Nothing tests how far the two crystals would react in time, or whether this interface could be grown. Other faces, endings or oxygen contents can give very different values."], "caution": "Some of these results are doubtful; see the notes after them.", "substrate": {"formula": "KTbS2", "space_group": "R-3m", "lattice_lengths_A": [4.038, 4.038, 21.829], "face": "(10-14)", "cells_in_the_ending": 1, "outer_planes_before_relaxing": "KTbS, S at 0.4 Å, KTbS at 3.1 Å", "on_the_relaxed_bare_face": "each element's outermost atom lies at a depth of 0.0 Å for K, 0.0 Å for S and 0.4 Å for Tb", "hse06_gap_eV": 3.14, "r2scan_rvv10_gap_without_spin_orbit_coupling_eV": 2.6, "spin_orbit_coupling_included": true, "bare_ionisation_energy_eV": 5.38, "bare_electron_affinity_eV": 2.24}, "film": {"formula": "La", "space_group": "P6_3/mmc", "lattice_lengths_A": [3.75, 3.75, 11.956], "face": "(0001)", "cells_in_the_ending": 1, "outer_planes_before_relaxing": "La, La at 3.0 Å", "note": "The lattice lengths are the unstrained crystal's, and the bare levels the strained film's.", "bare_work_function_eV": 3.41}, "fit": "12 cells of La(0001) on 4 of KTbS₂(10-14), with [5-1-40] along [3-2-1-1], in 139.6 Å² and 160 atoms; the film is strained by −0.7% and −3.9% in the plane and +3.1% along its normal", "values": {"electron_barrier_eV": 0.35, "hole_barrier_eV": 2.79, "work_of_separation_J_per_m2": 0.87, "shortest_distance_across_A": 2.9, "interface_dipole_eV": 0.82}, "standard_errors": {}, "definitions": {"electron_barrier_eV": "The substrate's conduction edge less the Fermi level.", "hole_barrier_eV": "The Fermi level less the substrate's valence edge.", "work_of_separation_J_per_m2": "The energy to part the interface into two relaxed slabs, with the film still strained.", "shortest_distance_across_A": "The shortest distance between an atom of the substrate and one of the film.", "interface_dipole_eV": "How far joining raises the film's levels against the substrate's, from where a common vacuum level puts them."}, "search": ["the learned potential PET-MAD, with D3's dispersion, relaxed 32 placings, and has a work of separation of 0.91 J/m² for this one", "KTbS₂ ends, before relaxing and in one cell of its face, in KTbS, S at 0.4 Å, KTbS at 3.1 Å", "La ends, before relaxing and in one cell of its face, in La, La at 3.0 Å", "the potential has no spin, and was given Y in place of Tb"], "other_endings": [], "bonding": "shortest distance across 2.90 Å (La–S, the film's atom first); contacts within 1.17 times their covalent radii and 0.7 Å of both atoms' shortest: La–S 8.6 per nm² at 2.90–3.45 Å, La–K 2.1 per nm² at 3.56–4.04 Å, La–Tb 4.3 per nm² at 3.57–3.84 Å", "structure": {"cell_A": [[4.038, 8.642, 0.0], [-12.115, 8.642, 0.0], [0.0, 0.0, 43.2]], "symbols": "S K Tb S S K Tb S S K Tb S S K Tb S S K Tb S S K Tb S S K Tb S S K Tb S S K Tb S S K Tb S S K Tb S S K Tb S S K Tb S S K Tb S S K Tb S S K Tb S S K Tb S S K Tb S S K Tb S S K Tb S S K Tb S S K Tb S S K Tb S S K Tb S S K Tb S S K Tb S S K Tb S S K Tb S La La La La La La La La La La La La La La La La La La La La La La La La La La La La La La La La La La La La La La La La La La La La La La La La", "substrate_atoms": 112, "positions_from_the_learned_potential_A": [[-10.09, 8.43, 6.69], [-8.07, 14.58, 6.69], [-8.08, 10.16, 7.07], [-6.06, 12.08, 7.04], [-4.04, 10.29, 9.71], [-10.09, 7.82, 9.79], [-6.06, 12.2, 9.79], [-8.08, 14.05, 9.97], [-6.06, 12.18, 12.56], [-8.08, 9.74, 12.74], [-8.08, 14.06, 12.74], [-10.1, 7.3, 12.92], [-4.04, 14.06, 15.5], [-6.06, 11.62, 15.68], [-10.1, 7.3, 15.68], [-8.08, 9.19, 15.86], [-10.1, 7.31, 18.45], [-8.08, 13.51, 18.63], [-8.08, 9.19, 18.63], [-6.06, 11.07, 18.8], [-4.05, 9.17, 21.42], [-6.01, 15.37, 21.57], [-6.03, 11.05, 21.54], [-8.07, 12.97, 21.66], [-6.14, 11.0, 24.36], [-8.21, 8.7, 24.32], [-8.01, 12.97, 24.33], [-5.99, 14.8, 24.83], [-6.06, 8.43, 6.69], [-8.07, 5.93, 6.69], [-4.04, 10.16, 7.07], [-2.02, 12.08, 7.04], [0.0, 10.29, 9.71], [-6.06, 7.82, 9.79], [-2.02, 12.2, 9.79], [-4.04, 14.05, 9.97], [-2.02, 12.18, 12.56], [-4.04, 9.74, 12.74], [-4.04, 14.06, 12.74], [-6.06, 7.3, 12.92], [-4.04, 5.42, 15.5], [-2.02, 11.62, 15.68], [-6.06, 7.3, 15.68], [-4.04, 9.19, 15.86], [-6.06, 7.31, 18.45], [-4.04, 13.51, 18.63], [-4.04, 9.19, 18.63], [-2.02, 11.07, 18.8], [0.02, 9.18, 21.39], [-6.08, 6.72, 21.61], [-2.03, 11.04, 21.57], [-4.04, 12.9, 21.87], [-1.95, 10.97, 24.37], [-4.1, 8.59, 24.56], [-4.04, 12.8, 24.66], [-6.14, 6.09, 24.92], [2.02, 8.43, 6.69], [0.01, 5.93, 6.69], [-0.0, 1.52, 7.07], [-10.09, 12.08, 7.04], [-8.08, 10.29, 9.71], [2.02, 7.82, 9.79], [-10.1, 12.2, 9.79], [-0.0, 5.41, 9.97], [-10.1, 12.18, 12.56], [0.0, 1.09, 12.74], [0.0, 5.42, 12.74], [2.02, 7.3, 12.92], [-8.08, 14.06, 15.5], [-10.1, 11.62, 15.68], [2.02, 7.3, 15.68], [0.0, 0.54, 15.86], [2.02, 7.31, 18.45], [0.0, 4.87, 18.63], [0.0, 0.55, 18.63], [-10.1, 11.07, 18.8], [-8.09, 9.2, 21.38], [2.04, 6.77, 21.51], [-10.11, 11.08, 21.53], [0.01, 4.34, 21.67], [-10.1, 11.2, 24.32], [-12.04, 8.72, 24.62], [-0.06, 4.4, 24.37], [2.13, 6.04, 25.32], [-2.02, 8.43, 6.69], [-4.03, 5.93, 6.69], [-0.0, 10.16, 7.07], [-2.02, 3.44, 7.04], [0.0, 1.64, 9.71], [-2.02, 7.82, 9.79], [-2.02, 3.56, 9.79], [-4.04, 5.41, 9.97], [-2.02, 3.53, 12.56], [0.0, 9.74, 12.74], [-4.04, 5.42, 12.74], [-2.02, 7.3, 12.92], [-0.0, 5.42, 15.5], [-2.02, 2.98, 15.68], [-2.02, 7.3, 15.68], [0.0, 9.19, 15.86], [-2.02, 7.31, 18.45], [-4.04, 4.87, 18.63], [-0.0, 9.19, 18.63], [-2.02, 2.43, 18.8], [0.01, 0.55, 21.44], [-2.05, 6.74, 21.48], [-2.02, 2.42, 21.53], [-4.06, 4.28, 21.72], [-1.98, 2.46, 24.31], [0.11, 8.6, 24.38], [-4.02, 4.32, 24.43], [-2.02, 6.25, 24.51], [-9.61, 7.87, 36.51], [-10.47, 9.83, 33.67], [-8.69, 9.12, 30.45], [-11.07, 9.01, 28.55], [-5.91, 12.91, 36.51], [-6.77, 14.88, 33.67], [-5.31, 14.32, 30.58], [-7.51, 14.46, 27.48], [-6.24, 9.31, 36.51], [-7.11, 11.27, 33.67], [-5.45, 10.48, 30.98], [-7.0, 10.84, 27.3], [-6.58, 5.71, 36.51], [-7.45, 7.67, 33.67], [-5.93, 6.77, 30.71], [-8.05, 6.93, 27.27], [-2.88, 10.75, 36.51], [-3.74, 12.71, 33.67], [-1.87, 11.71, 30.88], [-4.36, 12.18, 28.54], [-3.21, 7.15, 36.51], [-4.08, 9.11, 33.67], [-2.16, 8.21, 30.43], [-4.67, 8.51, 28.5], [-3.55, 3.55, 36.51], [-4.42, 5.51, 33.67], [-3.0, 4.58, 30.54], [-5.38, 5.06, 27.67], [0.15, 8.59, 36.51], [-0.71, 10.55, 33.67], [0.96, 9.47, 30.27], [-1.44, 10.5, 27.31], [-0.18, 4.99, 36.51], [-1.05, 6.95, 33.67], [0.54, 5.76, 30.44], [-1.8, 6.04, 27.4], [-0.52, 1.39, 36.51], [-1.39, 3.35, 33.67], [0.06, 2.65, 30.67], [-1.89, 2.76, 27.31], [-8.93, 15.07, 36.51], [2.31, 8.39, 33.67], [-8.28, 16.1, 30.92], [1.45, 7.57, 27.87], [-9.27, 11.47, 36.51], [1.98, 4.79, 33.67], [-8.52, 12.45, 30.39], [-10.31, 12.25, 27.27]], "relaxed_positions_A": [[-10.09, 8.43, 6.69], [-8.07, 14.58, 6.69], [-8.08, 10.16, 7.07], [-6.06, 12.08, 7.04], [-4.04, 10.29, 9.71], [-10.09, 7.82, 9.79], [-6.06, 12.2, 9.79], [-8.08, 14.05, 9.97], [-6.06, 12.18, 12.56], [-8.08, 9.74, 12.74], [-8.08, 14.06, 12.74], [-10.1, 7.3, 12.92], [-4.04, 14.06, 15.5], [-6.06, 11.62, 15.68], [-10.1, 7.3, 15.68], [-8.08, 9.19, 15.86], [-10.1, 7.31, 18.45], [-8.08, 13.51, 18.63], [-8.08, 9.19, 18.63], [-6.06, 11.07, 18.8], [-4.05, 9.17, 21.41], [-6.02, 15.38, 21.58], [-6.04, 11.06, 21.57], [-8.06, 12.98, 21.64], [-6.16, 11.01, 24.35], [-8.19, 8.67, 24.36], [-8.01, 13.02, 24.3], [-6.0, 14.82, 24.83], [-6.06, 8.43, 6.69], [-8.07, 5.93, 6.69], [-4.04, 10.16, 7.07], [-2.02, 12.08, 7.04], [0.0, 10.29, 9.71], [-6.06, 7.82, 9.79], [-2.02, 12.2, 9.79], [-4.04, 14.05, 9.97], [-2.02, 12.18, 12.56], [-4.04, 9.74, 12.74], [-4.04, 14.06, 12.74], [-6.06, 7.3, 12.92], [-4.04, 5.42, 15.5], [-2.02, 11.62, 15.68], [-6.06, 7.3, 15.68], [-4.04, 9.19, 15.86], [-6.06, 7.31, 18.45], [-4.04, 13.51, 18.63], [-4.04, 9.19, 18.63], [-2.02, 11.07, 18.8], [0.02, 9.18, 21.38], [-6.08, 6.74, 21.64], [-2.03, 11.05, 21.59], [-4.03, 12.93, 21.85], [-1.94, 10.99, 24.37], [-4.1, 8.64, 24.54], [-4.05, 12.81, 24.65], [-6.09, 6.09, 24.98], [2.02, 8.43, 6.69], [0.01, 5.93, 6.69], [-0.0, 1.52, 7.07], [-10.09, 12.08, 7.04], [-8.08, 10.29, 9.71], [2.02, 7.82, 9.79], [-10.1, 12.2, 9.79], [-0.0, 5.41, 9.97], [-10.1, 12.18, 12.56], [0.0, 1.09, 12.74], [0.0, 5.42, 12.74], [2.02, 7.3, 12.92], [-8.08, 14.06, 15.5], [-10.1, 11.62, 15.68], [2.02, 7.3, 15.68], [0.0, 0.54, 15.86], [2.02, 7.31, 18.45], [0.0, 4.87, 18.63], [0.0, 0.55, 18.63], [-10.1, 11.07, 18.8], [-8.08, 9.19, 21.38], [2.04, 6.78, 21.55], [-10.1, 11.08, 21.56], [0.01, 4.35, 21.66], [-10.08, 11.2, 24.35], [-12.01, 8.74, 24.57], [-0.01, 4.41, 24.34], [2.12, 6.08, 25.22], [-2.02, 8.43, 6.69], [-4.03, 5.93, 6.69], [-0.0, 10.16, 7.07], [-2.02, 3.44, 7.04], [0.0, 1.64, 9.71], [-2.02, 7.82, 9.79], [-2.02, 3.56, 9.79], [-4.04, 5.41, 9.97], [-2.02, 3.53, 12.56], [0.0, 9.74, 12.74], [-4.04, 5.42, 12.74], [-2.02, 7.3, 12.92], [0.0, 5.42, 15.5], [-2.02, 2.98, 15.68], [-2.02, 7.3, 15.68], [0.0, 9.19, 15.86], [-2.02, 7.31, 18.45], [-4.04, 4.87, 18.63], [0.0, 9.19, 18.63], [-2.02, 2.43, 18.8], [0.01, 0.54, 21.43], [-2.04, 6.77, 21.51], [-2.01, 2.44, 21.56], [-4.05, 4.31, 21.7], [-1.99, 2.48, 24.37], [0.11, 8.62, 24.35], [-4.02, 4.37, 24.38], [-1.99, 6.25, 24.59], [-10.04, 7.35, 36.68], [-10.91, 9.31, 33.84], [-8.65, 9.06, 30.64], [-11.0, 9.02, 28.47], [-6.34, 12.39, 36.68], [-7.21, 14.35, 33.84], [-5.3, 14.28, 30.84], [-7.42, 14.48, 27.52], [-6.68, 8.79, 36.68], [-7.54, 10.75, 33.84], [-5.62, 10.42, 30.96], [-7.06, 10.83, 27.27], [-7.01, 5.19, 36.68], [-7.88, 7.15, 33.84], [-5.99, 6.74, 30.85], [-8.03, 6.81, 27.4], [-3.31, 10.23, 36.68], [-4.18, 12.19, 33.84], [-2.04, 11.78, 30.86], [-4.37, 12.13, 28.41], [-3.65, 6.63, 36.68], [-4.51, 8.59, 33.84], [-2.24, 8.28, 30.71], [-4.79, 8.53, 28.29], [-3.98, 3.03, 36.68], [-4.85, 4.99, 33.84], [-2.83, 4.72, 30.63], [-5.24, 5.05, 27.74], [-0.28, 8.07, 36.68], [-1.15, 10.03, 33.84], [0.78, 9.84, 30.58], [-1.57, 10.39, 27.27], [-0.62, 4.47, 36.68], [-1.49, 6.43, 33.84], [0.57, 6.0, 30.54], [-1.69, 6.19, 27.47], [-0.96, 0.87, 36.68], [-1.82, 2.83, 33.84], [0.09, 2.56, 30.75], [-1.88, 2.74, 27.36], [-9.37, 14.55, 36.68], [1.88, 7.87, 33.84], [-8.43, 16.06, 30.83], [1.54, 7.59, 27.72], [-9.71, 10.95, 36.68], [1.54, 4.27, 33.84], [-8.52, 12.55, 30.67], [-10.27, 12.29, 27.3]], "largest_force_eV_per_A": 0.263}, "notes_on_the_results": {"warnings": ["Relaxation hadn't settled in the joined cell (0.26 eV/Å)."]}, "run_times": ["structure search with the learned potential PET-MAD and D3 (160 atoms): 171 s on 16 vCPUs (Intel Xeon).", "r²SCAN+rVV10 potentials and edges of a bulk crystal in our DFT code (4 atoms): 4 s on 16 vCPUs (AMD EPYC).", "HSE06 band edges of a bulk crystal in our DFT code (4 atoms): 38 s on 16 vCPUs (Intel Xeon).", "r²SCAN+rVV10 relaxation of a slab in our DFT code, 4 runs (48 to 160 atoms): 2,005 to 10,770 s each on 16 vCPUs (Intel Xeon).", "r²SCAN+rVV10 single point of a slab in our DFT code, 2 runs (48 to 160 atoms): 376 to 4,725 s each on 16 vCPUs (Intel Xeon).", "r²SCAN+rVV10 relaxation of a slab in our DFT code (112 atoms): 84 s on 16 vCPUs (AMD EPYC).", "r²SCAN+rVV10 single point of a slab in our DFT code (112 atoms): 103 s on 16 vCPUs (AMD EPYC)."]}